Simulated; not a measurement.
{"formula": "Sc2PdSe", "space_group": "Cmcm", "property": "plasma frequency and Fermi velocity", "method": {"name": "r²SCAN", "program": "The DFT code and BoltzTraP2 26.3.1", "known_error": "In our tests on 28 metals, its plasma frequencies missed the measured ones by 13% in the median and were mostly too high, most of all in the magnets Fe and FeSn, at 1.7 and 2.6 times the measured."}, "notes": ["BoltzTraP2 interpolated the bands from 1584 irreducible k-points. The sums over the Fermi surface are at 300 K, without spin–orbit coupling. The plasma frequency is Drude's, unscreened. All electrons are taken to have one mean free path λ, which isn't calculated. Correlations that make electrons heavier are left out."], "values": {"plasma_frequency_eV": 3.49, "rms_fermi_velocity_1e5_m_per_s": 3.73, "resistivity_times_mean_free_path_1e-16_ohm_m2": 16.9, "lowest_plasma_frequency_eV": 1.91, "highest_plasma_frequency_eV": 4.15, "resistivity_times_mean_free_path_along_best_axis_1e-16_ohm_m2": 12.6, "resistivity_times_mean_free_path_along_worst_axis_1e-16_ohm_m2": 39.3}, "structure": {"cell": {"a": 3.675, "b": 21.646, "c": 3.959}, "sites": [["Sc", "4c", 0, 0.0653, 0.25], ["Sc", "4c", 0, 0.3226, 0.25], ["Pd", "4c", 0, 0.4531, 0.25], ["Se", "4c", 0, 0.193, 0.25]], "relaxed_in": "r²SCAN", "starting_structure": "a guess, made by putting other elements into a known structure and scaling its cell"}, "ground_state": {"method": "r²SCAN", "program": "dft", "energy_above_hull_meV_per_atom": 46, "magnetic_order": "none"}, "notes_on_the_results": {"notes": ["The plasma frequency is 4.15 eV along a, 3.96 along c and 1.91 along b, with a root mean square of 3.49. On their own k-mesh, these sums have 0.66 states per eV and atom at the Fermi level.", "The resistivity times λ is 12.6 × 10⁻¹⁶ Ω m² along a, 13.8 along c and 39.3 along b, with a harmonic mean of 16.9."]}, "run_times": {"this_property": ["r²SCAN single point with band energies (8 atoms, 384 k-points, bands at 108 k-points): 39 s on 4 vCPUs (Intel Xeon).", "r²SCAN single point with band energies, 6 runs (8 atoms, 384 k-points): from 11 s (bands at 258 k-points) to 47 s (bands at 1,584 k-points) on 16 vCPUs (Intel Xeon), summing to 2.1 min.", "BoltzTraP2, band interpolation and Boltzmann transport, 4 runs (8 atoms, 5 bands): from 3 s (108 irreducible k-points) to 14 s (1,584 irreducible k-points) on 4 vCPUs (AMD EPYC), summing to 25 s.", "Together these used 38 vCPU-minutes."]}}